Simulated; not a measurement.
{"title": "Diffusion of He through Ti₅Si₃, as an interstitial", "series": ["He in silicides, between the sites", "Light impurities in Ti₅Si₃, between the sites"], "method": "Plane-wave PAW DFT in VASP 6.6.1, in a neutral periodic cell of the ideal crystal, of fixed size, with no spin–orbit coupling. The supercells have no spin, though PBEsol tested the guest's main structures for a moment. The learned potentials PET-MAD-S 1.6 and PET-OMAD-S 1.0 proposed structures and shaped the optimiser's steps, and give none of the values. r²SCAN relaxed them with quicker settings: a coarse 2×2×2 k-mesh, a smearing of 0.2 eV, a cutoff of 400 eV, and softer PAW datasets, some with fewer semicore shells. Those also gave the guest's force constants, by central differences with the host held still. Its final energies are single points at 500 eV, with the recommended or harder datasets, on a 5×5×4 mesh in the coarse mesh's density (Harris's energy), extrapolated from a smearing of 0.1 eV to none. For those each structure was given any symmetry that it had within 0.1 Å, and stretched to those datasets' lattice, which was relaxed at 800 eV. r²SCAN+rVV10, PBEsol and RPBE gave single points at those structures on the coarse mesh, stretched to each one's own lattice (for r²SCAN+rVV10 only to first order, by the pressure), and take r²SCAN's correction for the mesh and its force constants. Each relaxed its own gases and elements.", "search": "Between them the potentials found 12 forms and tried 88 paths. r²SCAN's runs on those that could matter numbered 13 for single points, 1 for relaxations and 2 for searches for saddles. Each new saddle that converged was followed down to its ends. Twenty random cases were searched again, harder and from another seed but with the same potentials. They gave no path that was over 0.02 eV (1%) lower. The guest may push out a host atom that stays near, but the crystal has no other defect. In a real film, grain boundaries are often much faster than the lattice.", "definitions": "A migration barrier is the highest saddle of the lowest path found on which the guest can travel without end in those directions, over its lowest form. Directions are on the conventional cell's three axes. The diffusivity is a lone interstitial's, from harmonic transition-state theory for each hop found, summed over the crystal's network of them. It counts only the guest's own vibrations, and leaves out the host's, tunnelling, recrossing, expansion, melting and changes of phase. The theory fails where a barrier is under a few kT, and an error of 0.1 eV is 0.75 decades at 400 °C. The activation energy and D₀ are those of the tangent to ln D against 1/kT. The permeability is the interstitials' steady flux times a film's thickness, with 1 bar of each named gas on one side and no guest on the other. It assumes a dilute solution, surfaces in equilibrium with the gases, and that no compound of the guest forms, so under a reactive gas it's only a coefficient, to be scaled down to the guest's real activity. A relaxation volume is the defect's swelling of the crystal at a fixed shape: the rise in the cell's pressure times its volume, over the bulk modulus for an even scaling of the perfect crystal. A free crystal's can differ much where the crystal is anisotropic or its atoms shift under pressure, and a small one even in sign. The strain energy is roughly what the even swelling would release, and hasn't been taken off.", "known_errors": "We found no sound measurement for this sort of guest and host, so these values are unchecked. In tests, a still finer mesh moved barriers by up to 0.04 eV (3%) in eight cases, harder datasets at 600 eV by up to 0.01 eV (1%) in six, and a self-consistent density by as much in five. The fine mesh's own correction can be 0.2 eV (about 10%), so the path that the coarse one chose may not be quite the lowest. The cell's size wasn't tested. Relaxation volumes come from the coarse mesh, and were up to 12% off for five interstitials, and probably about 20% for copper's vacancy, though one doubtful test gave 50%. A hop that seemed to lie well under the highest had only one single point, which can miss its top.", "host": {"name": "Ti₅Si₃", "structure": "Mn₅Si₃ type", "space_group": "P6_3/mcm (193)", "r²SCAN lattice constants, Å": [7.452, 7.452, 5.116], "r²SCAN bulk modulus, under a uniform stretch with no relaxation, GPa": 154, "supercell": "144 sites, about 13 Å or more from their images", "formation energy, eV per atom": {"r²SCAN": -0.81, "r²SCAN+rVV10": -0.82, "PBEsol": -0.83, "RPBE": -0.75}, "r²SCAN mean Bader charges, e": {"Ti": 1.12, "Si": -1.87}}, "traps": "In r²SCAN, the Si vacancy binds this guest by 0.96 eV. In r²SCAN, the Ti vacancy binds this guest by 0.86 eV. Such traps lower the effective diffusivity, but not the steady permeation by interstitials.", "values": {"migration barrier along [0 0 1], eV": {"static": {"r²SCAN": 0.37, "r²SCAN+rVV10": 0.4, "PBEsol": 0.44, "RPBE": 0.33}, "with zero-point energies": {"r²SCAN": 0.31, "r²SCAN+rVV10": 0.34, "PBEsol": 0.38, "RPBE": 0.27}}, "migration barrier in all three dimensions, eV": {"static": {"r²SCAN": 2.46, "r²SCAN+rVV10": 2.48, "PBEsol": 2.38, "RPBE": 2.28}, "with zero-point energies": {"r²SCAN": 2.48, "r²SCAN+rVV10": 2.5, "PBEsol": 2.41, "RPBE": 2.3}}, "agreement": "r²SCAN, r²SCAN+rVV10, PBEsol and RPBE put the lowest static barrier from 0.33 to 0.44 eV, a spread of 30% of r²SCAN's value.", "diffusivity in the fastest direction": {"direction, in r²SCAN at 400 °C": "along [0 0 1]", "log₁₀ D, with D in m²/s": {"100 °C": {"r²SCAN": -9.4, "r²SCAN+rVV10": -9.8, "PBEsol": -10.4, "RPBE": -8.9}, "400 °C": {"r²SCAN": -7.3, "r²SCAN+rVV10": -7.5, "PBEsol": -7.8, "RPBE": -7.0}, "800 °C": {"r²SCAN": -6.3, "r²SCAN+rVV10": -6.4, "PBEsol": -6.6, "RPBE": -6.1}}, "activation energy at 400 °C, eV": {"r²SCAN": 0.36, "r²SCAN+rVV10": 0.39, "PBEsol": 0.43, "RPBE": 0.32}, "log₁₀ D₀ at 400 °C, with D₀ in m²/s": {"r²SCAN": -4.6, "r²SCAN+rVV10": -4.6, "PBEsol": -4.6, "RPBE": -4.6}}, "diffusivity in the slowest direction": {"direction, in r²SCAN at 400 °C": "within the (0 0 1) plane", "log₁₀ D, with D in m²/s": {"100 °C": {"r²SCAN": -38.6, "r²SCAN+rVV10": -38.9, "PBEsol": -37.6, "RPBE": -36.2}, "400 °C": {"r²SCAN": -23.7, "r²SCAN+rVV10": -23.9, "PBEsol": -23.2, "RPBE": -22.4}, "800 °C": {"r²SCAN": -16.8, "r²SCAN+rVV10": -16.9, "PBEsol": -16.5, "RPBE": -16.0}}, "activation energy at 400 °C, eV": {"r²SCAN": 2.47, "r²SCAN+rVV10": 2.49, "PBEsol": 2.4, "RPBE": 2.3}, "log₁₀ D₀ at 400 °C, with D₀ in m²/s": {"r²SCAN": -5.2, "r²SCAN+rVV10": -5.2, "PBEsol": -5.2, "RPBE": -5.2}}, "log₁₀ of the permeability in the fastest direction, in atoms m⁻¹ s⁻¹": {"under He": {"100 °C": {"r²SCAN": -18.6, "r²SCAN+rVV10": -18.7, "PBEsol": -17.0, "RPBE": -19.8}, "400 °C": {"r²SCAN": -2.6, "r²SCAN+rVV10": -2.7, "PBEsol": -1.8, "RPBE": -3.3}, "800 °C": {"r²SCAN": 4.8, "r²SCAN+rVV10": 4.8, "PBEsol": 5.4, "RPBE": 4.4}}}}, "the lowest form, in r²SCAN": {"form": "The guest lies 1.86 Å from the nearest site, which is one of Ti.", "guest's nearest atoms' distances, Å": {"Ti": [1.94, 1.94, 1.94]}, "guest's Bader charge, e": -0.18, "guest's Bader volume, Å³": 5.0, "quanta of the guest's vibrations, meV": [39, 62, 62], "relaxation volume, Å³": 4.1, "strain energy of the fixed cell, eV": 0.0, "atoms around the guest (x y z from it, Å)": "Ti -0.97 1.68 0.00; Ti 1.94 0.00 0.00; Ti -0.97 -1.68 0.00; Si 1.46 2.52 0.00; Si -2.92 0.00 0.00; Si 1.46 -2.52 0.00; Ti 0.94 1.62 -2.60; Ti -1.87 0.00 -2.60; Ti 0.94 -1.62 -2.60; Ti 0.94 1.62 2.60; Ti -1.87 0.00 2.60; Ti 0.94 -1.62 2.60"}, "the highest saddle for travel along [0 0 1], in r²SCAN": {"on a hop in which": "the guest moves 2.56 Å", "form": "The guest lies 2.02 Å from the nearest site, which is one of Ti.", "guest's nearest atoms' distances, Å": {"Ti": [2.14, 2.14, 2.43, 2.43, 2.68, 2.68]}, "guest's Bader charge, e": -0.14, "guest's Bader volume, Å³": 5.7, "quanta of the guest's vibrations across the path, meV": [18, 29], "relaxation volume, Å³": 5.7, "strain energy of the fixed cell, eV": 0.01, "atoms around the guest (x y z from it, Å)": "Ti 0.68 -1.52 1.35; Ti 1.65 0.17 -1.35; Ti 0.68 1.89 1.37; Ti -1.30 -1.53 -1.37; Ti -2.30 0.19 1.36; Ti -1.31 1.90 -1.36; Si 2.62 0.18 1.29; Si 1.15 -2.36 -1.29; Si -1.77 -2.33 1.27; Si 1.13 2.69 -1.27; Si -1.76 2.69 1.27; Si -3.21 0.18 -1.27"}, "the highest saddle for travel in all three dimensions, in r²SCAN": {"on a hop in which": "the guest moves 3.47 Å", "form": "The guest lies 1.57 Å from the nearest site, which is one of Ti.", "guest's nearest atoms' distances, Å": {"Ti": [1.68], "Si": [2.0, 2.0]}, "guest's Bader charge, e": -0.2, "guest's Bader volume, Å³": 4.0, "quanta of the guest's vibrations across the path, meV": [97, 109], "relaxation volume, Å³": 8.1, "strain energy of the fixed cell, eV": 0.01, "atoms around the guest (x y z from it, Å)": "Ti 1.46 -0.84 0.00; Si -1.00 -0.46 1.67; Si -0.10 1.09 -1.67; Ti 0.44 1.94 1.31; Ti -1.46 -1.35 -1.31; Ti -2.35 1.36 0.00; Ti 1.40 -0.80 2.58; Ti 1.39 -0.81 -2.58; Si 2.81 0.99 1.27; Si 0.55 -2.93 -1.27; Ti -0.50 -2.94 1.29; Ti 2.30 1.90 -1.29"}, "path": {"about": "These hops can be repeated without end, with any steps between forms that differ by under 0.35 Å, which are taken to have no barrier and aren't listed. Energies here are r²SCAN's with the quicker settings, which can be 0.1 eV or more off, over form A, which is the lowest. A form with no energy wasn't fully relaxed in DFT, and its shape may be a learned potential's.", "forms": {"A": {"energy, eV": 0.0, "form": "The guest lies 1.86 Å from the nearest site, which is one of Ti.", "guest's nearest atoms' distances, Å": {"Ti": [1.94, 1.94, 1.94]}}}, "hops": [{"from": "A", "to": "A", "in which": "the guest moves 2.56 Å", "top, eV": 0.32}]}, "run_times": ["a perfect crystal, relaxed in r²SCAN in VASP, 4 runs (2 to 16 atoms): 74 to 978 s each on 32 vCPUs (AMD EPYC, Intel Xeon).", "a perfect crystal, relaxed in PBEsol in VASP, 3 runs (2 to 16 atoms): 35 to 605 s each on 32 vCPUs (AMD EPYC).", "a perfect crystal, relaxed in RPBE in VASP, 3 runs (2 to 16 atoms): 33 to 702 s each on 32 vCPUs (AMD EPYC, Intel Xeon).", "a perfect crystal, relaxed in r²SCAN+rVV10 in VASP, 3 runs (2 to 16 atoms): 77 to 1,237 s each on 32 vCPUs (AMD EPYC).", "a reference gas, relaxed in r²SCAN in VASP, with its vibrations (1 atoms): 48 s on 16 vCPUs (AMD EPYC).", "a reference gas, relaxed in PBEsol in VASP, with its vibrations (1 atoms): 33 s on 16 vCPUs (AMD EPYC).", "a reference gas, relaxed in RPBE in VASP, with its vibrations (1 atoms): 43 s on 16 vCPUs (AMD EPYC).", "a reference gas, relaxed in r²SCAN+rVV10 in VASP, with its vibrations (1 atoms): 65 s on 16 vCPUs (AMD EPYC).", "single points in r²SCAN and r²SCAN+rVV10 in VASP, with Bader charges by critic2, and r²SCAN's levels on the fine mesh, 4 runs (144 to 145 atoms): 5,835 to 13,812 s each on 32 vCPUs (AMD EPYC, Intel Xeon).", "a PBEsol single point in VASP, on the coarse mesh, 4 runs (144 to 145 atoms): 1,306 to 2,103 s each on 16 vCPUs (AMD EPYC, Intel Xeon).", "a RPBE single point in VASP, on the coarse mesh, 4 runs (144 to 145 atoms): 1,624 to 2,578 s each on 16 vCPUs (AMD EPYC, Intel Xeon).", "a search for forms and paths with the learned potential PET-MAD-S 1.6, which only proposes structures (145 atoms): 976 s on 8 vCPUs (Intel Xeon).", "a search for forms and paths with the learned potential PET-OMAD-S 1.0, which only proposes structures (145 atoms): 640 s on 8 vCPUs (AMD EPYC).", "the choice of the next runs, with any further paths from the learned potential PET-MAD-S 1.6, 3 runs: 2 to 4 s each on 4 vCPUs (AMD EPYC).", "a r²SCAN single point in VASP, to screen a proposed structure, 13 runs (145 atoms): 1,189 to 2,785 s each on 16 vCPUs (AMD EPYC, Intel Xeon).", "a r²SCAN relaxation in VASP, with the guest's force constants (145 atoms): 3,650 s on 32 vCPUs (AMD EPYC).", "a r²SCAN search for a saddle in VASP, with the guest's force constants and a descent to its ends, 2 runs (145 atoms): 6,011 to 9,078 s each on 32 vCPUs (AMD EPYC).", "PBEsol single points in VASP, with and without spin, 2 runs (145 atoms): 2,755 to 5,068 s each on 16 vCPUs (AMD EPYC)."]}